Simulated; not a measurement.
{"property": "ideal tensile strength", "host": "GaSb", "host_structure": "zinc-blende", "load": "tension along [1 0 0]", "hydrostatic_pressure_GPa": 4, "series": ["The ideal strength of zinc-blende GaSb in tension along [1 0 0], by pressure"], "definition": "The crystal is stretched along [1 0 0], which is z, with its atoms and the other five stresses relaxed. The x axis is along [0 1 0]. The pressure, which is negative in tension, is applied first and kept. Strains are from that state, and stresses are beyond it. The ideal strength is the first peak of the true stress against the engineering strain, along a path that keeps the cell's periodicity and the symmetry that the load leaves. It is an upper bound for a crystal with no defects, and real ones usually fail far below it.", "method": "r²SCAN, PBEsol and RPBE each relaxed the crystal and followed its own path, in VASP 6.6.1 (a patched build), in a cell of 2 atoms with 4,096 k-points and Gaussian smearing of 0.1 eV. All values are from plane waves to 600 eV and the PAW datasets Ga_h and Sb_d_GW. Stresses were corrected for the basis's Pulay stress. An optimiser of ours relaxed whatever the load's symmetry leaves free, until what was left should change the stress by about 1% or 0.02 GPa, though a point, even the peak, can be some 6% high where the crystal is about to give way. The highest point was then nudged, within that symmetry, and relaxed again more tightly. A fall of under 2% or 0.03 GPa isn't counted as a peak. The peak is the highest calculated point, so its strain can be off by half a step, and its stress can be about 2% low. HSE06 is a single point at r²SCAN's peak, on 125 k-points. Its stress is the slope of its energy along that path, with r²SCAN's change to the finer mesh added, so it only estimates its own peak. The runs had no spin, and at the highest stress a start from parallel moments found no lower state. r²SCAN's path was tested near its highest stress, and further back if it was unstable there. The test took the phonons by finite displacements (Phonopy), at the 8 wavevectors of a supercell of 16 atoms with 125 k-points, and long waves in every direction from the elastic constants under that stress. It misses instabilities at other wavevectors, and any that has healed by that strain. Wavevectors are in the conventional cell's reciprocal vectors. Gaps are those on the k-mesh. There is no spin–orbit coupling, zero-point motion or temperature.", "known_errors": "Values of this sort haven't been checked against measurements. In a sample of cases, a finer k-mesh with less smearing moved most peaks by under 1%, but several metals' by up to 7%. Where a curve pauses, the mesh can also decide whether that pause counts as the first peak, and so change the value severalfold. Single points in a second code, our DFT code, on the same structures gave most peak stresses within 2%, and all over 1 GPa within 6%. Where PBEsol's peak was estimated in the same way as HSE06's, as a test, it missed that functional's own by 1% at the median, but by over 10% in a few cases.", "doubts": ["Some of these results are doubtful; see the notes after them."], "peak_stress_GPa": {"r2SCAN": 15.8, "PBEsol": 13.0, "RPBE": 12.0, "HSE06": 17.3}, "agreement": "The methods span 5.3 GPa, or 36% of their mean size.", "strain_at_the_peak_percent": {"r2SCAN": 26.5, "PBEsol": 23.8, "RPBE": 25.0}, "how_the_path_ends": {"r2SCAN, PBEsol and RPBE": "The stress passes through a smooth peak."}, "earlier_instability": "In r²SCAN no tested phonon or long wave is clearly unstable at a strain of 25.0%, where the stress is 99% of its highest.", "unstrained_crystal": {"space_group": "F-43m (216)", "conventional_cell_to_which_the_indices_refer": {"r2SCAN": {"a_ang": 6.005}, "PBEsol": {"a_ang": 5.98}, "RPBE": {"a_ang": 6.115}}, "structure_r2SCAN": {"cell_ang": [[3.002, 3.002, 0.0], [0.0, 3.002, 3.002], [3.002, 0.0, 3.002]], "atoms_ang": ["Ga 0.000 0.000 0.000", "Sb 1.501 1.501 1.501"]}}, "path_r2SCAN": {"columns": ["strain_percent", "stress_GPa", "enthalpy_meV_per_atom", "volume_change_percent", "strain_along_x_percent", "strain_along_y_percent", "the_Ga–Sb_bond_that_stretches_most_ang", "gap_eV"], "rows": ["0.0 | 0.01 | 0.0 | 0.0 | 0.0 | 0.0 | 2.6 | 0.82", "1.0 | 0.7 | 0.6 | 0.3 | -0.3 | -0.3 | 2.603 | 0.78", "2.5 | 1.77 | 3.7 | 0.8 | -0.8 | -0.8 | 2.608 | 0.71", "5.0 | 3.66 | 14.8 | 1.7 | -1.6 | -1.6 | 2.617 | 0.56", "7.5 | 5.62 | 33.7 | 2.7 | -2.3 | -2.3 | 2.629 | 0.36", "10.0 | 7.6 | 60.2 | 3.8 | -2.9 | -2.9 | 2.642 | 0.14", "12.5 | 9.5 | 94.1 | 4.9 | -3.4 | -3.4 | 2.656 | 0.0", "15.0 | 11.2 | 134.7 | 6.1 | -4.0 | -4.0 | 2.672 | 0.0", "17.5 | 12.8 | 181.5 | 7.2 | -4.5 | -4.5 | 2.688 | 0.0", "20.0 | 14.1 | 233.2 | 8.4 | -5.0 | -5.0 | 2.705 | 0.0", "22.5 | 15.0 | 288.1 | 9.2 | -5.6 | -5.6 | 2.72 | 0.0", "25.0 | 15.6 | 345.3 | 10.0 | -6.2 | -6.2 | 2.736 | 0.0", "26.5 | 15.8 | 380.0 | 10.2 | -6.7 | -6.7 | 2.744 | 0.0", "27.5 | 15.7 | 403.0 | 10.3 | -7.0 | -7.0 | 2.75 | 0.0", "28.7 | 15.4 | 431.1 | 10.1 | -7.5 | -7.5 | 2.755 | 0.0", "30.0 | 14.7 | 457.8 | 9.2 | -8.3 | -8.3 | 2.756 | 0.0"]}, "tests_of_stability_r2SCAN": {"columns": ["strain_percent", "lowest_phonon", "stiffness_of_the_softest_long_wave_GPa"], "rows": ["25.0 | 0.49 THz at q = (0.5, 0.5, -0.5) | 0.5"]}, "path_PBEsol_strain_percent_and_stress_GPa": "0.0 0.02; 1.0 0.62; 2.5 1.6; 5.0 3.33; 7.5 5.11; 10.0 6.87; 12.5 8.55; 15.0 10.1; 17.5 11.4; 20.0 12.3; 22.5 12.9; 23.8 13.0; 25.0 13.0; 26.2 12.6; 27.5 11.8", "path_RPBE_strain_percent_and_stress_GPa": "0.0 0.0; 1.0 0.57; 2.5 1.48; 5.0 3.02; 7.5 4.63; 10.0 6.2; 12.5 7.66; 15.0 9.05; 17.5 10.2; 20.0 11.0; 22.5 11.7; 25.0 12.0; 27.5 11.8", "at_the_highest_stress_r2SCAN": {"space_group": "I-4m2 (119)", "stresses_xx_yy_zz_yz_xz_xy_GPa_tension_positive": [0.0, 0.0, 15.8, 0.0, 0.0, 0.0], "bonds_in_the_cell_with_their_lengths_unstrained_and_here_ang": ["4 Ga–Sb: 2.60 to 2.74"], "structure": {"cell_ang": [[2.802, 2.802, 0.0], [0.0, 2.802, 3.798], [2.802, 0.0, 3.798]], "atoms_ang": ["Ga 0.000 0.000 0.000", "Sb 1.401 1.401 1.899"]}}, "gaps_there_on_HSE06's_mesh_eV": {"HSE06": 0.0, "r2SCAN": 0.0}, "notes_on_the_results": {"doubts": ["HSE06's estimate is rough, since on its coarser k-mesh the same estimate of r²SCAN's own stress is 13% off."]}, "run_times": ["r²SCAN relaxation of the crystal, in VASP, 2 runs (2 atoms): 197 to 235 s each on 16 vCPUs (AMD EPYC).", "r²SCAN relaxations along the path, in VASP, 2 runs (2 atoms): 562 to 1,210 s each on 16 vCPUs (AMD EPYC).", "r²SCAN single point at the peak, and a trial of moments, in VASP (2 atoms): 319 s on 16 vCPUs (AMD EPYC).", "HSE06 single point at the peak, in VASP (2 atoms): 1,783 s on 32 vCPUs (Intel Xeon).", "r²SCAN single point at the peak, in VASP (2 atoms): 28 s on 16 vCPUs (AMD EPYC).", "r²SCAN phonons and stiffness of the unstrained crystal, in VASP (32 atoms): 6,868 s on 32 vCPUs (Intel Xeon).", "r²SCAN phonons and stiffness of the strained crystal, in VASP (16 atoms): 3,345 s on 32 vCPUs (Intel Xeon).", "PBEsol relaxation of the crystal, in VASP (2 atoms): 47 s on 16 vCPUs (AMD EPYC).", "PBEsol relaxations along the path, in VASP (2 atoms): 465 s on 16 vCPUs (AMD EPYC).", "RPBE relaxation of the crystal, in VASP (2 atoms): 52 s on 16 vCPUs (AMD EPYC).", "RPBE relaxations along the path, in VASP (2 atoms): 520 s on 16 vCPUs (AMD EPYC)."]}